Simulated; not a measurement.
{"property": "binding of a point defect to a dislocation", "host": "W", "host_structure": "bcc", "dislocation": "1/2⟨111⟩ 71° mixed dislocation", "burgers_vector": "1/2⟨111⟩, 2.73 Å long", "line": "⟨111⟩", "glide_plane": "{110}", "defect": "Al in place of W", "series": ["Substitutes for W, and its vacancy, at the 1/2⟨111⟩ 71° mixed dislocation in W, by defect", "Al in place of W at the dislocations of W, by dislocation", "Substitutional Al at the 1/2⟨111⟩ 71° mixed dislocation in bcc elements, by host"], "definition": "The defect's energy in the perfect crystal less that at its best place found at the core, each over the same cell without it, so that a positive value means attraction. The defect is defined by the atoms added and removed, and may take any shape.", "cell": "A periodic cell of 609 atoms, 8.2 Å long along the line, has two straight dislocations of opposite sign. Each lies 22 Å from the nearest other, and the cell was strained to cancel its mean normal stresses across the line, which leaves shear stresses of up to 0.9 GPa. One dislocation takes the defect.", "method": "Plane-wave PAW DFT in our DFT code, at 0 K, with no vibrations or spin–orbit coupling. Every run has a cutoff of 330 eV (the middle of its fade, and below the program's default for many elements), with our DFT code's larger frozen core for W, and Gaussian smearing of 0.25 eV. PBEsol relaxed the structures, at its own lattice. The values in r²SCAN and RPBE are single points on those, scaled to each one's own volume. Each supercell's energy follows our DFT code's search for lower electronic states, magnetic ones included. The reference is a perfect supercell of 216 atoms with the same length along the line. Forces are under 0.02 eV/Å, with the atoms over 11 Å across the line from the defect held, on a 1×1×2 k-mesh that is shifted by a quarter step. Half-shifted meshes of 2×2×8 and 3×3×8 in the two cells, run from the same moments with no new search, change PBEsol's binding by -0.02 eV, which is added to each method's value. They also decide between places within 0.08 eV.", "search": "At the core the learned potential PET-MAD made 31 relaxations, from unlike sites and from random leaps. DFT relaxed 6 structures: the lowest of those and some sites picked for their strain or bonding. The perfect crystal was searched likewise, with 1 in DFT.", "known_errors": "This kind of calculation narrowly missed its check against measurements. r²SCAN gave 9 of 13 bindings within a factor of 1.5 (median error 18%), while H in Al, N in Fe, O in Ta and Ag in Al were 36 to 70% too weak. Differences between like cases had 13 of 16 signs right, but a median error of 53%, where 50% was allowed. That covers only the hosts Al, Fe, Ni, Cu, Ag, Ta and W. In a test with embedded-atom potentials, this cell bound a vacancy 9% more strongly in W and 9% more strongly in Fe than a cell over twice as wide. In 5 DFT repeats, a line at least half as long again changed the binding by 0.015 eV (3%) on average. In 11 random cases, a search twice as wide and from another seed changed none by over 0.03 eV (3%). On nine bindings in Al, Cu, Mo and W, eight of them in smaller cells, r²SCAN in VASP differed by 0.012 eV (2%) on average, and by at most 0.035 eV (9%). On 27 in Al, Nb and Ta it differed by 0.029 eV (4%) on average, and most for Fe, whose moments differed too: by 0.12 eV (14%) in Ta, and by 0.23 eV in Nb, where our DFT code found no binding. In 58 tests of r²SCAN, PBEsol and RPBE on small cells, these settings gave forces within 0.5% of those at 600 eV with the default cores.", "binding_energy_eV": {"PBEsol": 0.65, "r²SCAN": 0.69, "RPBE": 0.62}, "agreement": "All find attraction. They span 0.07 eV, or 11% of their mean size.", "by_place": {"about": "PBEsol's binding at each unlike place that it relaxed, on the relaxations' mesh, plus the finer meshes' change of the best place's binding. So the other rows can be 0.1 eV off.", "columns": ["x from the core's middle (Å)", "y", "the clean site's volume (% over the crystal's)", "nearest atoms", "binding (eV)"], "rows": [[-1.2, -0.5, -3.1, "12 W at 2.49–3.10 Å", 0.65], [1.2, -0.5, -2.9, "12 W at 2.49–3.10 Å", 0.64], [-1.5, 1.9, 13.0, "11 W at 2.70–3.34 Å", 0.44], [0.0, -2.7, -5.1, "14 W at 2.63–3.09 Å", 0.18], [-16.2, 0.2, -0.1, "14 W at 2.74–3.13 Å", 0.05, "between the dislocations"]]}, "structures_in_PBEsol": {"about": "Of the main states. Atoms are given in Å from the guest, with z along the line, and at the core y normal to {110}. The crystal's nearest neighbours are 2.73 Å apart. A Löwdin charge depends on its basis, and suits only a comparison of the two places.", "clean_core": {"atoms_unlike_the_crystal's_by_common_neighbour_analysis_in_2.73_ang_of_line": {"other": 4}}, "at_the_core": {"ang_from_the_core's_middle": 1.3, "side": "the extra half-plane's (compressed)", "clean_site's_Voronoi_volume_percent_over_the_crystal's": -3.1, "nearest_atoms": "12 W at 2.49–3.10 Å", "ang_off_its_site": 0.05, "host_atoms_that_moved_over_0.3_bonds": 0, "Lowdin_charge_e": -0.57, "moment_added_to_the_cell_muB": 0.0, "atoms": ["Al 0.00 0.00 0.00", "W 2.31 0.06 0.93", "W -2.36 0.19 -0.82", "W 1.18 -2.24 -0.89", "W -1.29 -2.17 0.98", "W 0.00 0.01 -2.72", "W -0.39 2.39 1.25", "W 0.01 0.03 2.75", "W -0.40 2.36 -1.47", "W 2.29 0.05 -1.78", "W -2.33 0.17 1.90", "W -1.27 -2.15 -1.73", "W 1.16 -2.21 1.83", "W 2.85 2.44 -0.27", "W -3.18 2.52 0.26"]}, "in_the_perfect_crystal": {"nearest_atoms": "14 W at 2.75–3.12 Å", "ang_off_its_site": 0.0, "host_atoms_that_moved_over_0.3_bonds": 0, "Lowdin_charge_e": -0.57, "moment_added_to_the_cell_muB": 0.0, "atoms": ["Al 0.00 0.00 0.00", "W -2.60 0.00 -0.92", "W 2.60 0.00 0.92", "W 1.30 -2.25 -0.92", "W -1.30 -2.25 0.92", "W 1.30 2.25 -0.92", "W -1.30 2.25 0.92", "W 0.00 0.00 -2.76", "W 0.00 0.00 2.76", "W -1.27 2.21 -1.80", "W 1.27 -2.21 1.80", "W -1.27 -2.21 -1.80", "W 1.27 2.21 1.80", "W 2.55 0.00 -1.80", "W -2.55 0.00 1.81"]}}, "run_times": ["PBEsol relaxation of the host alone in the dipole's cell, with a search for lower electronic states, in our DFT code (609 atoms): 134 s on one H200.", "a search of a defect's sites and shapes, with the learned potential PET-MAD, 2 runs (216 to 609 atoms): 50 to 106 s each on 16 vCPUs (AMD EPYC, Intel Xeon).", "PBEsol relaxation of the defect in the dipole's cell, with a search for lower electronic states, in our DFT code, 6 runs (609 atoms): 119 to 138 s each on one H100.", "PBEsol single point of the host alone in the dipole's cell, on a finer mesh, in our DFT code (609 atoms): 82 s on one H100.", "PBEsol single point of the defect in the dipole's cell, on a finer mesh, in our DFT code, 2 runs (609 atoms): 87 to 103 s each on one H100.", "r²SCAN single point of the defect in the dipole's cell, with a search for lower electronic states, in our DFT code (609 atoms): 188 s on one H100.", "r²SCAN single point of the host alone in the dipole's cell, with a search for lower electronic states, in our DFT code (609 atoms): 190 s on one H200.", "RPBE single point of the defect in the dipole's cell, with a search for lower electronic states, in our DFT code (609 atoms): 104 s on one H100.", "RPBE single point of the host alone in the dipole's cell, with a search for lower electronic states, in our DFT code (609 atoms): 99 s on one H100.", "PBEsol relaxation of the host alone in the perfect supercell, with a search for lower electronic states, in our DFT code (216 atoms): 1,036 s on 8 vCPUs (AMD EPYC).", "PBEsol relaxation of the defect in the perfect supercell, with a search for lower electronic states, in our DFT code (216 atoms): 1,416 s on 8 vCPUs (AMD EPYC).", "PBEsol single point of the host alone in the perfect supercell, on a finer mesh, in our DFT code (216 atoms): 25 s on one H200.", "PBEsol single point of the defect in the perfect supercell, on a finer mesh, in our DFT code (216 atoms): 23 s on one H100.", "r²SCAN single point of the defect in the perfect supercell, with a search for lower electronic states, in our DFT code (216 atoms): 2,288 s on 8 vCPUs (Intel Xeon).", "r²SCAN single point of the host alone in the perfect supercell, with a search for lower electronic states, in our DFT code (216 atoms): 1,299 s on 8 vCPUs (AMD EPYC).", "RPBE single point of the defect in the perfect supercell, with a search for lower electronic states, in our DFT code (216 atoms): 1,645 s on 8 vCPUs (Intel Xeon).", "RPBE single point of the host alone in the perfect supercell, with a search for lower electronic states, in our DFT code (216 atoms): 767 s on 8 vCPUs (AMD EPYC)."]}